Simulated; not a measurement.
{"formula": "MnV3S6", "space_group": "P6_322", "property": "altermagnetism and spin splitting", "method": {"name": "r²SCAN", "program": "dft", "known_error": "Its classing of a given order agreed with a second analysis for all 137 antiferromagnets in our tests, so it is as sure as the calculated order and structure."}, "notes": ["The remaining notes are on the crystal's structure and ground state.", "Without a U, r²SCAN can turn an insulating sulfide or selenide with moments into a metal, as r²SCAN did GaV₄S₈ in our tests, though most such metals had no gap in HSE06 either.", "r²SCAN can give a metal moments that are too large, or that the real one lacks, and can choose the wrong order."], "caution": "The crystal's structure or ground state is in some doubt; see the notes after the results.", "values": {"is_altermagnet": false, "largest_spin_moment_within_a_sphere_μB": 4.11, "best_other_order_less_best_altermagnet_meV_per_magnetic_atom": -16}, "structure": {"cell": {"a": 5.626, "c": 12.377}, "sites": [["Mn", "2c", "1/3", "2/3", 0.25], ["V", "2a", 0, 0, 0], ["V", "4f", "1/3", "2/3", 0.5006], ["S", "12i", 0.0013, 0.333, 0.6178]], "relaxed_in": "r²SCAN", "starting_structure": "a guess, made by putting other elements into another crystal's structure, and relaxing or resizing it with learned potentials"}, "ground_state": {"method": "r²SCAN", "program": "dft", "energy_above_hull_meV_per_atom": 39, "magnetic_order": "antiferromagnetic"}, "notes_on_the_results": {"notes": ["In the calculated order, spins are opposed in all of the Mn–V2 pairs at 3.10 Å and in 2/3 of the V1–V2 pairs at 3.25 Å. An element's sites are numbered as they come in the structure. The real crystal's pattern can be another.", "It isn't an altermagnet, since a translation takes one spin's atoms to the other's, which makes the two spins' bands the same at every k-point. Of the orders that were searched, the best altermagnet lies 16 meV per Mn or V atom higher. That compares the best order of each sort on the structure and k-points of the search's rougher runs, and so leaves out what each gains by relaxing.", "The remaining notes are on the crystal's structure and ground state.", "In its magnetic order, a distortion shifts atoms by up to 0.01 Å, which is averaged out in the structure that is given."]}}